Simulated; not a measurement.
{"property": "local vibrational modes of a defect", "host": "quartz-type GeO₂", "formula": "GeO2", "defect": "P on a site of Ge paired with a vacancy of Ge", "symbol": "P_Ge–v_Ge", "charge": "-1", "space_group_of_the_host": "P3_121", "series": ["Local modes of P on a site of Ge paired with another defect, in quartz-type GeO₂", "Local modes of P_Ge–v_Ge in quartz-type GeO₂, by charge", "Local modes of P_Ge–v_Ge(-1) across hosts"], "method": "Every value is calculated by DFT, and not measured, in the plane-wave PAW program VASP 6.6.1, and is in the meta-GGA r²SCAN unless it's under another method's name. The cell has 72 sites, on the lattice of r²SCAN in our DFT code, with one mean-value k-point, a cutoff of 500 eV and the PAW files Ge_d, O_GW_new and P_GW. Its charge has a uniform background, and its forces no correction for that. Each run began with a rough one in PBEsol, from neutral atoms, whose mismatch in charge can set off a BRMIX warning there. The form and spin that it starts from were the lowest at this charge in HSE06, in a search of many sites, shapes and spins in our DFT code, on an earlier build, in which this charge is stable for some Fermi levels. That leaves out states whose carrier spreads into the host's bands. Such a search misses a lower form in about 4% of cases. r²SCAN relaxed that start, and moved each light atom (P#2 and O#1) by ±0.02 Å along three axes. The other force constants began as the perfect supercell's in r²SCAN, with guessed springs for new bonds. Those that a local mode needs were then calculated, by further moves along it, until at least 95% of it lay along calculated moves. That analysis is by our own code. To compare methods, the screened hybrid HSE06 and the GGAs PBEsol and RPBE were each set to relax the defect in that cell, and to move it there along the highest of those modes, up to three (only the highest of a degenerate set), allowing for a small change in their shape. All keep that one lattice. Each method's own would change its values. There is no dispersion term, spin–orbit coupling, temperature or zero-point expansion of the lattice.", "lab_check": "For modes of heavier atoms, r²SCAN passed a check against 45 measured lines in semiconductors, with none in an oxide. It found no mode for one. Its harmonic values of the rest were 2.0% off on average and 9% at worst, and its changes between defects in one host were 8% off, with the right sign in 269 of the 270 that were over 3%. HSE06 was about 2% off, and PBEsol and RPBE 3 to 4% too low. Over both H and heavier atoms, 45 isotope shifts were 4.6% off. Most of the measured lines were read in abstracts, reviews and tables, and no mode in a gap of the host's bands was among them.", "known_error": "In 95 defects in oxides, nitrides and other crystals with wide gaps, a cell of about twice this size changed local modes by 0.5% on average and 2.6% at most, but for one that relaxed otherwise. A 2×2×2 k-mesh changed those of about 120 defects by 0.2% on average and 3% at most. Harder PAW files at 950 eV changed 115 defects' modes by 0.5% on average and 7% at most. Moving every atom changed three defects' by at most 0.2%. A mode near a band's edge can count as local in one cell and not in another, and one can be missed if it's weakly localised, above all in a gap, or if it lies mostly on a displaced neighbour. Under 1,000 cm⁻¹ HSE06's values, which come from its forces, are now and then rough. ", "definitions": "A local mode here lies outside the perfect crystal's phonon bands (over 1% above their top, or in a gap and 2.5% clear of them), and has at least 30% of its kinetic energy on the light atoms and their neighbours. The defect's other atoms may have modes of their own, which are given apart, and only where they were calculated and lie over 2% above the bands. The point group is that of the atoms within about 3 Å of the defect, to 0.05 Å. Modes that it makes degenerate are given as one, at their mean, since the cell's shape and its k-points can split them, and can lower the point group too. Wavenumbers are harmonic unless they're called anharmonic, and are for each element's commonest isotope. Whether a mode shows in infrared absorption or Raman scattering isn't calculated. A light atom's force constants and own wavenumbers are with every other atom held, along its three principal axes, and aren't lines of a spectrum. Its quartiles are those of the wavenumbers among which its kinetic energy along that axis is shared once all atoms move. Inside the host's bands these are rough, since they rest mostly on the perfect crystal's force constants, and are no sharp lines. A small v is a vacancy.", "notes": ["The perfect host's force constants were calculated with the PAW file Ge_d_GW in place of Ge_d.", "It may have further local modes, whose calculation didn't settle."], "structure_in_r²SCAN": {"shape": "One O lies between the sites, with 1 O at 1.47 Å and 1 Ge at 1.81 Å. One P lies on a 4-fold site of Ge, with 4 O at 1.46 to 1.60 Å. A 4-fold site of Ge is empty, 1.12 Å from the O and 3.23 Å from the P. A 2-fold site of O is empty, 1.33 Å from the O and 4.40 Å from the P. The two empty sites are 1.74 Å apart. Those two atoms are 4.09 Å apart. Of the host's other atoms, these have drawn together: Ge–O from 3.42 to 1.96 Å.", "point_group": "C1", "atoms_Å": {"O#1": "0.000 0.000 0.000", "P#2": "2.747 -0.637 -2.964", "O#3": "2.098 0.133 -1.903", "O#4": "-0.316 -1.386 0.372", "O#5": "2.163 -2.031 -3.361", "O#6": "2.808 0.086 -4.384", "O#7": "4.261 -0.988 -2.573", "Ge#8": "-1.139 1.118 0.859", "Ge#9": "0.714 -2.450 -4.371", "O#10": "-0.418 -1.718 -2.948", "O#11": "-1.913 2.364 -0.063", "Ge#12": "3.718 1.523 -4.879", "O#13": "-0.098 -1.333 -5.449"}, "largest_force_left_eV/Å": 0.01}, "electrons_in_r²SCAN": {"net_spin_μB": 0, "least_gap_within_one_spin_at_the_k_point_eV": 3.32, "energies_of_other_net_spins_above_it_unrelaxed_eV": {"2 μB": 3.08}}, "top_of_the_host's_phonon_bands_in_r²SCAN": "985 cm⁻¹, from the force constants of a perfect cell of 126 sites. Those lack the long-range field of the longest longitudinal optical waves, which may lie higher, or in a gap. Without that field a gap among the optical bands can also close, and a mode in it then isn't listed.", "local_modes": [{"r²SCAN_wavenumber_cm⁻¹": 1285, "degeneracy": 1, "lies": "30% above the host's phonon bands", "motion": "It mainly stretches O#3–P#2.", "shares_of_its_kinetic_energy": {"O#3": 0.57, "P#2": 0.41}, "moves_for_a_longest_of_1": {"P#2": "0.24 -0.34 -0.45", "O#3": "-0.45 0.53 0.72", "O#5": "0.05 0.14 0.05", "O#6": "-0.01 -0.03 0.09", "O#7": "-0.06 0.03 0.01"}, "changes_of_bonds_with_those_moves": {"P#2–O#3": 1.61, "P#2–O#5": -0.48, "P#2–O#6": -0.34, "P#2–O#7": -0.25}, "direction_of_P#2's_move": "43° from the c axis", "isotopes_in_r²SCAN": [{"change": "¹⁸O in place of ¹⁶O at O#3", "wavenumber_cm⁻¹": 1244, "shift_cm⁻¹": -40.5}], "by_method_cm⁻¹": {"r²SCAN": 1285, "HSE06": 1310, "PBEsol": 1256, "RPBE": 1242}, "methods'_range_as_%_of_their_mean": 5.4}, {"r²SCAN_wavenumber_cm⁻¹": 1003, "degeneracy": 1, "lies": "2% above the host's phonon bands, but so near them that the longest longitudinal optical waves, which the cell lacks, may reach it", "motion": "It mainly stretches O#5–P#2.", "shares_of_its_kinetic_energy": {"O#5": 0.52, "P#2": 0.14, "O#13": 0.1, "O#3": 0.04}, "moves_for_a_longest_of_1": {"P#2": "0.25 0.27 0.04", "O#3": "-0.14 0.14 0.20", "O#5": "-0.54 -0.77 -0.34", "O#6": "0.03 0.12 -0.13", "O#7": "0.07 0.03 0.08", "O#10": "0.14 -0.07 -0.05", "O#11": "-0.02 0.06 -0.04", "O#13": "0.07 -0.29 0.31"}, "changes_of_bonds_with_those_moves": {"P#2–O#3": 0.22, "P#2–O#5": 1.32, "P#2–O#7": -0.1}, "isotopes_in_r²SCAN": [{"change": "¹⁸O in place of ¹⁶O at O#5", "no_value": "It then mixes with other modes, or no longer counts as local."}], "by_method_cm⁻¹": {"r²SCAN": 1003, "HSE06": 1034, "PBEsol": 970, "RPBE": 942}, "methods'_range_as_%_of_their_mean": 9.4}, {"r²SCAN_wavenumber_cm⁻¹": 680, "degeneracy": 1, "lies": "in the gap between the host's phonon bands, from 613 to 855 cm⁻¹", "shares_of_its_kinetic_energy": {"P#2": 0.29, "O#6": 0.21, "O#7": 0.2, "O#5": 0.14, "Ge#12": 0.05}, "moves_for_a_longest_of_1": {"P#2": "0.44 -0.51 0.51", "O#3": "-0.05 0.07 -0.28", "O#5": "-0.48 0.48 -0.47", "O#6": "-0.78 -0.60 -0.20", "O#7": "0.13 0.58 0.79", "Ge#9": "0.07 -0.01 0.06", "O#10": "-0.06 0.05 -0.03", "Ge#12": "0.14 0.16 -0.03", "O#13": "-0.02 0.00 0.05"}, "changes_of_bonds_with_those_moves": {"P#2–O#5": -0.29, "P#2–O#6": 0.55, "P#2–O#7": -0.47}, "direction_of_P#2's_move": "53° from the c axis", "by_method_cm⁻¹": {"r²SCAN": 680, "HSE06": 689, "PBEsol": 657, "RPBE": 651}, "methods'_range_as_%_of_their_mean": 5.7}, {"r²SCAN_wavenumber_cm⁻¹": 646, "degeneracy": 1, "lies": "in the gap between the host's phonon bands, from 613 to 855 cm⁻¹, but so near them that the longest longitudinal optical waves, which the cell lacks, may reach it", "shares_of_its_kinetic_energy": {"O#1": 0.63, "O#4": 0.15, "Ge#8": 0.13}, "moves_for_a_longest_of_1": {"O#1": "0.81 -0.16 -0.57", "O#4": "-0.44 -0.18 0.08", "Ge#8": "-0.16 0.07 0.12", "O#11": "0.03 0.03 -0.05"}, "changes_of_bonds_with_those_moves": {"O#1–O#4": 0.45, "O#1–Ge#8": 1.08}, "direction_of_O#1's_move": "56° from the c axis", "isotopes_in_r²SCAN": [{"change": "¹⁸O in place of ¹⁶O at O#1", "no_value": "It then mixes with other modes, or no longer counts as local."}]}, {"r²SCAN_wavenumber_cm⁻¹": 633, "degeneracy": 1, "lies": "in the gap between the host's phonon bands, from 613 to 855 cm⁻¹, but so near them that the longest longitudinal optical waves, which the cell lacks, may reach it", "shares_of_its_kinetic_energy": {"O#7": 0.37, "O#6": 0.17, "P#2": 0.14, "O#3": 0.11, "Ge#12": 0.04, "O#5": 0.04}, "moves_for_a_longest_of_1": {"P#2": "-0.21 -0.01 0.39", "O#3": "-0.37 0.31 0.23", "O#5": "0.08 -0.01 -0.31", "O#6": "-0.25 -0.53 -0.34", "O#7": "0.39 -0.51 -0.77", "Ge#12": "0.09 0.13 -0.03"}, "changes_of_bonds_with_those_moves": {"P#2–O#3": 0.13, "P#2–O#6": 0.4, "P#2–O#7": 0.39}, "isotopes_in_r²SCAN": [{"change": "¹⁸O in place of ¹⁶O at O#7", "no_value": "It then mixes with other modes, or no longer counts as local."}]}, {"r²SCAN_wavenumber_cm⁻¹": 385, "degeneracy": 1, "lies": "in the gap between the host's phonon bands, from 330 to 444 cm⁻¹", "motion": "It's mostly a motion of other atoms, with under a tenth of its kinetic energy on P#2 and O#1.", "shares_of_its_kinetic_energy": {"O#6": 0.3, "O#5": 0.26, "Ge#12": 0.08, "P#2": 0.08, "O#3": 0.04, "O#7": 0.04}, "moves_for_a_longest_of_1": {"P#2": "-0.06 -0.27 -0.24", "O#3": "0.12 0.01 -0.34", "O#5": "-0.24 -0.55 0.72", "O#6": "-0.93 0.36 -0.10", "O#7": "-0.03 -0.35 -0.02", "Ge#8": "-0.01 0.05 -0.02", "Ge#9": "0.01 0.04 0.03", "O#10": "-0.07 -0.04 -0.01", "O#11": "0.05 0.01 -0.03", "Ge#12": "0.14 0.19 -0.05", "O#13": "-0.07 0.01 0.01"}, "changes_of_bonds_with_those_moves": {"P#2–O#6": 0.12, "P#2–O#7": 0.11}}], "light_atoms_in_r²SCAN": [{"atom": "P#2", "neighbours_Å": {"O#3": 1.463, "O#5": 1.563, "O#6": 1.595, "O#7": 1.603}, "principal_axes": [{"axis": "-0.32 0.58 0.75", "force_constant_eV/Å²": 87.2, "own_wavenumber_cm⁻¹": 875, "quartiles_cm⁻¹": [200, 630, 1290]}, {"axis": "0.86 0.51 -0.03", "force_constant_eV/Å²": 49.5, "own_wavenumber_cm⁻¹": 659, "quartiles_cm⁻¹": [380, 610, 890]}, {"axis": "0.40 -0.64 0.66", "force_constant_eV/Å²": 45.0, "own_wavenumber_cm⁻¹": 629, "quartiles_cm⁻¹": [250, 680, 680]}]}, {"atom": "O#1", "neighbours_Å": {"O#4": 1.47, "Ge#8": 1.812}, "angle_between_them_°": 109, "principal_axes": [{"axis": "-0.25 0.96 0.09", "force_constant_eV/Å²": 27.6, "own_wavenumber_cm⁻¹": 685, "quartiles_cm⁻¹": [330, 600, 910]}, {"axis": "0.76 0.25 -0.60", "force_constant_eV/Å²": 17.6, "own_wavenumber_cm⁻¹": 547, "quartiles_cm⁻¹": [280, 650, 650]}, {"axis": "-0.60 -0.09 -0.80", "force_constant_eV/Å²": 1.91, "own_wavenumber_cm⁻¹": 180, "quartiles_cm⁻¹": [120, 170, 210]}]}], "bonds_by_method_Å": {"P#2–O#3": {"r²SCAN": 1.463, "HSE06": 1.459, "PBEsol": 1.474, "RPBE": 1.479}, "O#1–O#4": {"r²SCAN": 1.47, "HSE06": 1.438, "PBEsol": 1.457, "RPBE": 1.482}}, "host_crystal": {"primitive_cell_Å": ["4.9873 0.0000 0.0000", "-2.4936 4.3191 0.0000", "0.0000 0.0000 5.6746"], "supercell_matrices": {"72 sites": [[-1, -2, -1], [1, 2, -1], [2, 0, 1]]}}, "run_times": ["r²SCAN relaxation, force constants and local modes, in VASP, in the small cell (71 atoms): 8,359 s on 16 vCPUs (AMD EPYC).", "HSE06 relaxation and displacements, in VASP, in the small cell (71 atoms): 8,974 s on 32 vCPUs (AMD EPYC).", "PBEsol relaxation and displacements, in VASP, in the small cell (71 atoms): 844 s on 16 vCPUs (AMD EPYC).", "RPBE relaxation and displacements, in VASP, in the small cell (71 atoms): 1,765 s on 16 vCPUs (AMD EPYC).", "r²SCAN single point at another spin, in VASP, in the small cell (71 atoms): 364 s on 16 vCPUs (AMD EPYC)."]}